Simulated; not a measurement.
{"title": "The binding of F–O pairs in RuAl", "host": {"structure": "CsCl type", "space_group": "Pm-3m (221)", "sites_in_the_supercell": 108, "its_shortest_side_Å": 12.7}, "method": "Plane-wave PAW DFT in VASP 6.6.1, at 0 K and with no zero-point energy, in one periodic supercell of the ideal crystal. The learned potential PET-MAD proposed starts, and r²SCAN relaxed them. PBEsol and RPBE are single points on those structures, scaled to each one's own volume, and might themselves prefer others. All three share r²SCAN's corrections for a denser k-mesh and for elastic images. Relaxations were at a fixed lattice, at 420 eV on a 2×2×2 Γ-centred mesh. The pairs' began shaken, and any symmetry that they nearly ended with was then made exact. The guests' values are from final single points at 500 eV, on a 4×4×4 Γ-centred mesh, with Gaussian smearing of 0.2 eV extrapolated to none. The denser mesh is 5×5×5 Γ-centred, with r²SCAN's density held, so VASP warns of its stress and forces, which aren't used. The potential relaxed 50 placings of the pair, and r²SCAN 5 of those: the nearest few, and the potential's lowest. So a lower form, or a bound one further apart, can have been missed. Sites are compared without the correction for images, in the limit where the host is rich in Ru, and another composition can favour another site. No run with a guest had spin.", "definitions": "A binding energy is the total energy of the two lone guests' cells, less that of the pair's cell and the perfect one, so it's positive where they attract. It's corrected for each cell's elastic energy with its periodic images, by point dipoles in an anisotropic continuum, from r²SCAN's stresses and stiffness in all three methods. Each guest is on the site that r²SCAN found lowest for it alone, of those listed as tried, and may shift in a pair. Only the lowest place of each sort is given, and another, such as a second kind of void, can lie within 0.03 eV. The host lacks only the atoms that the guests replace. No further vacancy, antisite or third guest takes part, and nothing precipitates, though any of those may lie far lower. Spins are collinear, with no spin–orbit coupling. A relaxation volume is that by which the free crystal would swell, and a moment is that in the atom's own sphere. A guest's neighbours are the host's atoms up to 0.35 Å beyond its nearest. A lone guest's offset of under 0.1 Å from its site may only be left from a shaken start.", "lab_check": "Pairs in compounds haven't been checked against measurements.", "known_errors": "The cell's size is probably the largest error. Going from 108 to 256 atoms moved r²SCAN's binding energy of the closest pair by 0.004 eV (2%) for Al–Al in Cu and 0.005 (10%) for Cu–Cu in Al, but by 0.08 (48%) for Ti–O in Al, whose greatest fell by 0.06 (60%). So one of under about 0.1 eV may be the cell's, even where the methods agree. Relaxing at the coarser settings can leave 0.02 eV, which is 20% of a weak binding of 0.1 eV. In five cases, denser meshes moved r²SCAN's by up to 0.024 eV (at most 14% of a case's largest), and the other two methods', with the shared correction, by up to 0.04 (at most 42%). In two, a higher cutoff with harder datasets moved them by up to 0.008 eV (5%). Those tests moved a lone guest's relaxation volume by up to 1.3 Å³ (20%). A harder search with the same potential, from another seed, found no lower pair in 6 of 6 cases. All these tests were in Al or Cu, but for one of the self-consistent mesh in Mo. Halving the smearing moves a binding energy by 0.005 eV on average (5% of a weak one), and by up to 0.025. No second code has repeated these values.", "host's_volume_per_atom_Å³": {"r²SCAN": 13.27, "PBEsol": 13.19, "RPBE": 13.78}, "lone_guests_in_r²SCAN": {"F": {"site": "off-centre in a vacancy of Ru", "other_sites_tried_eV_above_it": {"off-centre in a vacancy of Al": 2.1, "between the sites": 1.23}, "neighbours_Å": "2 Al at 1.96", "off_its_site_Å": 0.96, "Bader_charge": -0.94, "relaxation_volume_Å³": 2.7, "principal_elastic_dipoles_eV": [2.5, 3.8, 4.8]}, "O": {"site": "between the sites", "other_sites_tried_eV_above_it": {"off-centre in a vacancy of Al": 2.0, "off-centre in a vacancy of Ru": 1.06}, "neighbours_Å": "2 Al at 1.81, 4 Ru at 2.16", "Bader_charge": -1.42, "relaxation_volume_Å³": 7.8, "principal_elastic_dipoles_eV": [9.2, 9.2, 14.2]}}, "pairs": [{"distance_Å": 2.5, "binding_energy_eV": {"r²SCAN": 1.197, "PBEsol": 1.178, "RPBE": 1.192}, "of_which_the_corrections_eV": {"for_images": 0.006, "to_the_densest_mesh": 0.026}, "r²SCAN": {"shared_neighbours": 0, "change_in_relaxation_volume_Å³": -1.2, "host's_largest_move_Å": 0.29, "F": {"neighbours_Å": "2 Al at 1.97, 1 Ru at 2.31", "off_its_site_Å": 0.96, "Bader_charge": -0.93}, "O": {"neighbours_Å": "2 Al at 1.78, 1 Ru at 2.12", "Bader_charge": -1.42}}}, {"distance_Å": 2.6, "binding_energy_eV": {"r²SCAN": 1.216, "PBEsol": 1.172, "RPBE": 1.196}, "of_which_the_corrections_eV": {"for_images": 0.007, "to_the_densest_mesh": 0.021}, "r²SCAN": {"shared_neighbours": 0, "change_in_relaxation_volume_Å³": -1.4, "host's_largest_move_Å": 0.31, "F": {"neighbours_Å": "1 Al at 1.97, 1 Al at 1.98", "off_its_site_Å": 0.92, "Bader_charge": -0.92}, "O": {"neighbours_Å": "1 Al at 1.78, 1 Al at 1.79", "Bader_charge": -1.42}}}, {"distance_Å": 2.9, "binding_energy_eV": {"r²SCAN": 1.175, "PBEsol": 1.152, "RPBE": 1.184}, "of_which_the_corrections_eV": {"for_images": 0.012, "to_the_densest_mesh": 0.021}, "r²SCAN": {"shared_neighbours": 0, "change_in_relaxation_volume_Å³": -1.3, "host's_largest_move_Å": 0.29, "F": {"neighbours_Å": "2 Al at 1.99", "off_its_site_Å": 0.88, "Bader_charge": -0.92}, "O": {"neighbours_Å": "2 Al at 1.78", "Bader_charge": -1.43}}}, {"distance_Å": 4.54, "binding_energy_eV": {"r²SCAN": -0.013, "PBEsol": 0.051, "RPBE": 0.012}, "of_which_the_corrections_eV": {"for_images": 0.005, "to_the_densest_mesh": 0.021}, "r²SCAN": {"shared_neighbours": 0, "change_in_relaxation_volume_Å³": -1.0, "host's_largest_move_Å": 0.4, "F": {"neighbours_Å": "1 Al at 1.92, 1 Al at 1.99", "off_its_site_Å": 0.98, "Bader_charge": -0.94}, "O": {"neighbours_Å": "1 Al at 1.82, 1 Al at 1.84, 1 Ru at 2.14, 2 Ru at 2.15, 1 Ru at 2.16", "Bader_charge": -1.41}}}, {"distance_Å": 5.41, "binding_energy_eV": {"r²SCAN": -0.015, "PBEsol": 0.005, "RPBE": 0.006}, "of_which_the_corrections_eV": {"for_images": 0.011, "to_the_densest_mesh": 0.014}, "r²SCAN": {"shared_neighbours": 0, "change_in_relaxation_volume_Å³": -0.2, "host's_largest_move_Å": 0.31, "F": {"neighbours_Å": "1 Al at 1.96, 1 Al at 1.98", "off_its_site_Å": 0.94, "Bader_charge": -0.93}, "O": {"neighbours_Å": "1 Al at 1.80, 1 Al at 1.81, 1 Ru at 2.15", "Bader_charge": -1.42}}}], "greatest_binding_energy_of_these_eV": {"r²SCAN": 1.216, "PBEsol": 1.178, "RPBE": 1.196}, "the_methods'_agreement": {"r²SCAN's_lowest_form_within_0.15_Å_of_the_closest": "attracts in r²SCAN, PBEsol and RPBE", "each_method's_lowest_form": "attracts in r²SCAN, PBEsol and RPBE", "methods_that_prefer_another_form_than_r²SCAN's_by_over_0.02_eV": "none"}, "pairing_constant": {"about": "The number of pairs over the product of the lone guests' numbers, all three counted per host atom, in a dilute solution at equilibrium. It's summed over the listed forms that bind, each by its number of orientations, and has no vibrational or magnetic entropy, so it's good only to an order of magnitude at best. It's less sure where a lone guest rattles on its site, as F does in Cu, whose 24 orientations could as well count as one. The guests may not move fast enough to reach it.", "log10_at_100_°C": {"r²SCAN": 17.0, "PBEsol": 16.5, "RPBE": 16.8}, "log10_at_400_°C": {"r²SCAN": 9.7, "PBEsol": 9.4, "RPBE": 9.6}}, "atoms_near_r²SCAN's_lowest_pair_Å": "F 0.00 0.00 0.00; O -2.08 1.43 0.64; Al -2.17 1.48 -1.14; Al -2.11 1.44 2.42; Al 0.87 1.53 -0.88; Al 0.87 -1.56 -0.86; Ru -3.62 2.94 0.66; Ru -0.63 3.06 0.66; Ru -3.69 -0.04 0.65; Ru 2.40 -0.02 0.66; Ru -0.64 -0.05 -2.44; Al 0.87 1.52 2.23; Al 0.88 -1.56 2.20; Al -2.21 -1.57 -0.89; Ru -0.66 -3.01 0.67; Ru 2.32 -0.03 -2.31; Al -2.15 -1.52 2.18; Al -2.15 4.46 -0.89", "doubts": ["Some of these results are doubtful; see the notes after them."], "notes_on_the_results": {"doubts": ["Alone, F is in effect an interstitial bound to a vacancy, so part of a binding may be to the vacancy.", "At 4.54 Å, the correction to the densest mesh is over half the size of r²SCAN's binding energy, and a denser one could change it again. The methods share that correction, so their agreement doesn't test it."]}, "run_times": ["a reference's energy against its size, by r²SCAN in VASP, 3 runs (2 to 4 atoms): 88 to 187 s each on 32 vCPUs (AMD EPYC).", "a reference's energy against its size, by PBEsol in VASP (2 atoms): 73 s on 32 vCPUs (AMD EPYC).", "a reference's energy against its size, by RPBE in VASP (2 atoms): 58 s on 32 vCPUs (Intel Xeon).", "a relaxation by r²SCAN at the quick settings, in VASP, 26 runs (108 to 109 atoms): 1,267 to 14,057 s each on 32 vCPUs (AMD EPYC, Intel Xeon).", "the strained host, for its stiffness, by r²SCAN in VASP, 6 runs (2 atoms): 704 to 907 s each on 32 vCPUs (AMD EPYC, Intel Xeon).", "tests of the perfect cell for a distortion and a moment, by r²SCAN in VASP (108 atoms): 12,940 s on 32 vCPUs (AMD EPYC).", "a single point by r²SCAN at the final settings, and on a denser mesh with its density held, in VASP, 13 runs (108 to 109 atoms): 2,471 to 20,208 s each on 32 vCPUs (AMD EPYC, Intel Xeon).", "a search with the learned potential PET-MAD, 13 runs: 34 to 196 s each on 8 vCPUs (AMD EPYC, Intel Xeon).", "a single point by PBEsol at the final settings, in VASP, 8 runs (108 to 109 atoms): 596 to 5,047 s each on 32 vCPUs (AMD EPYC, Intel Xeon).", "a single point by RPBE at the final settings, in VASP, 8 runs (108 to 109 atoms): 871 to 5,452 s each on 32 vCPUs (AMD EPYC, Intel Xeon)."]}